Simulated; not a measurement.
{"property": "how strain changes a point defect's energies", "host": "In0.5Ga0.5As ordered in (001) planes", "formula": "InGaAs2", "defect": "Ti on a site of Ga", "symbol": "Ti_Ga", "method": "Plane-wave PAW DFT, in a supercell of 256 sites with one k-point away from Γ, Gaussian smearing of 0.01 eV and no symmetry, at 0 K and without vibrations, dispersion or spin–orbit coupling. Each charge starts from its own lowest site, structure and spin, which a search of many sites, rebonded shapes and random moves had found in r²SCAN and HSE06, without strain. HSE06 relaxed the atoms to 0.005 eV/Å without strain, and to 0.01 at each strain of the series. DD-r²SCAN and r²SCAN each moved the atoms again, without strain. Each method has its own lattice and elastic constants, and its cutoff's middle is 390 eV in HSE06, 450 eV in DD-r²SCAN and 450 eV in r²SCAN. DD-r²SCAN is a dielectric-dependent global hybrid on r²SCAN, whose 8.0% of exact exchange is the inverse of r²SCAN's optical permittivity. Each relaxed cell was searched for lower electronic states, with an open shell's net spin held. A strained one starts from the unstrained structure and magnetic order, so another form may come lower under strain. Dipoles come from the stress less the perfect supercell's, averaged over the defect's own symmetry. Charged formation energies have Kumagai and Oba's correction, with r²SCAN's static permittivity and its slope in the strain. Their dipoles take the band edge's own slope, in place of the program's estimated offset.", "known_error": "Against measurements, and as a share of their mean size, HSE06 missed the volumes of 12 dopants in Si, Ge, GaAs and diamond by 20% on average, the pressure shifts of 16 levels in Si, Ge, GaAs and InP by 19%, and the traceless dipoles of 6 defects in Si and diamond by 26%, with every clear sign right. Most of those levels' shifts are largely the band's own. No other host was checked, and so no oxide or nitride.", "definitions": "Strain and stress are positive in tension. The conventional cell's a lies along x and its b in the plane of x and y, and tensors are listed as xx, yy, zz, yz, xz and xy. The elastic dipole is minus the formation energy's slope in the strain, with the atoms' chemical potentials fixed. The relaxation volume is that energy's slope in the pressure, where 1 Å³ is 6.24 meV/GPa. It's the crystal's change of volume at a fixed number of sites. An atom's listed neighbours are only its nearest, and may leave out bonds that are over about a tenth longer. This ordered cell's [1 0 0] is zinc blende's [1 1 0]. A charged defect's values depend on where its electrons go, and have the Fermi level tied to the valence band's top unless they name the conduction band. Where a strain splits either edge, dipoles and slopes take its mean, while the series takes the highest valence state and the lowest conduction one. Under biaxial strain the crystal is a film on the named plane with a free face, and under uniaxial stress a bar along the named direction with free sides, both by linear elasticity. The values hold only for the printed form and its copies under the host's symmetry. Any form on an unlike site or along an unlike bond wasn't strained, though it can lie close in energy and have slopes of the other sign.", "notes": [], "host_crystal": {"space_group": "P-4m2", "a_b_c_Å": {"HSE06": [4.16, 4.16, 5.926], "DD-r²SCAN": [4.144, 4.144, 5.91], "r²SCAN": [4.153, 4.153, 5.922]}, "volume_per_atom_Å3": {"HSE06": 25.64, "DD-r²SCAN": 25.38, "r²SCAN": 25.54}, "bulk_modulus_GPa": {"HSE06": 64, "DD-r²SCAN": 66, "r²SCAN": 64}, "elastic_constants_in_HSE06_GPa": {"C11": 119, "C12": 24, "C13": 47, "C33": 100, "C44": 47, "C66": 25}, "band_gap_eV": {"HSE06": 0.61, "DD-r²SCAN": 0.67, "r²SCAN": 0.3}, "gap_under_pressure_meV_per_GPa": {"HSE06": 103.9, "DD-r²SCAN": 99.5, "r²SCAN": 96.0}, "dipole_to_add_per_unit_charge_for_the_conduction_band_in_HSE06_eV": [5.9, 5.9, 8.3, 0.0, 0.0, 0.0]}, "states": [{"charge": 1, "net_spin_μB": 0, "structure_in_HSE06": {"point_group_within_0.04_Å": "-42m", "in_words": "One Ti has 4 As at 2.48 Å, and lies on a site of Ga, which in the perfect crystal has 4 neighbours at a mean 2.49 Å.", "nearest_atoms_Å": ["Ti 0.00 0.00 0.00", "As 2.10 0.00 -1.33", "As 0.00 -2.10 1.33", "As -2.10 0.00 -1.33", "As 0.00 2.09 1.34"]}, "Bader_charges_and_volumes_in_HSE06": "Ti +1.58 e and 12.8 Å³; the perfect host's As -0.83 e and 31.3 Å³; the perfect host's Ga +0.83 e and 17.1 Å³; the perfect host's In +0.84 e and 22.9 Å³", "elastic_dipole_eV": {"HSE06": [2.9, 2.9, -0.9, 0.0, 0.0, 0.0], "DD-r²SCAN": [3.3, 3.3, -0.7, 0.0, 0.0, 0.0], "r²SCAN": [3.2, 3.2, -0.6, 0.0, 0.0, 0.0]}, "relaxation_volume_Å3": {"HSE06": 4.3, "DD-r²SCAN": 4.9, "r²SCAN": 5.1}, "relaxation_volume_with_the_Fermi_level_at_the_conduction_band_Å3": {"HSE06": 20.9, "DD-r²SCAN": 20.9, "r²SCAN": 20.5}, "slopes_of_the_formation_energy": {"meV_per_%_of_biaxial_strain": {"(0 0 1)": {"HSE06": -68, "DD-r²SCAN": -72, "r²SCAN": -70}}, "meV_per_%_of_strain_under_uniaxial_stress": {"[1 0 0]": {"HSE06": -33, "DD-r²SCAN": -35, "r²SCAN": -35}}}}, {"charge": 0, "net_spin_μB": 1, "structure_in_HSE06": {"point_group_within_0.04_Å": "-42m", "in_words": "One Ti has 4 As at 2.54 Å, and lies on a site of Ga, which in the perfect crystal has 4 neighbours at a mean 2.49 Å. The largest moments, in μB, are 0.95 on Ti.", "nearest_atoms_Å": ["Ti 0.00 0.00 0.00", "As 2.15 0.00 -1.35", "As 0.00 -2.15 1.35", "As -2.15 0.00 -1.35", "As 0.00 2.15 1.35"]}, "Bader_charges_and_volumes_in_HSE06": "Ti +1.50 e and 13.8 Å³", "elastic_dipole_eV": {"HSE06": [2.8, 2.8, 0.3, 0.0, 0.0, 0.0], "DD-r²SCAN": [3.0, 3.0, 0.4, 0.0, 0.0, 0.0], "r²SCAN": [2.7, 2.7, 0.2, 0.0, 0.0, 0.0]}, "relaxation_volume_Å3": {"HSE06": 5.0, "DD-r²SCAN": 5.2, "r²SCAN": 4.8}, "slopes_of_the_formation_energy": {"meV_per_%_of_biaxial_strain": {"(0 0 1)": {"HSE06": -53, "DD-r²SCAN": -56, "r²SCAN": -52}}, "meV_per_%_of_strain_under_uniaxial_stress": {"[1 0 0]": {"HSE06": -26, "DD-r²SCAN": -27, "r²SCAN": -26}}}}], "levels": [{"transition": "(+1/0)", "notes": ["In r²SCAN it lies outside the gap."], "above_the_valence_band_eV": {"HSE06": 0.2, "DD-r²SCAN": 0.34, "r²SCAN": 0.31}, "growth_of_its_distance_from_the_valence_band_meV_per_GPa": {"HSE06": 5, "DD-r²SCAN": 2, "r²SCAN": -2}, "growth_of_its_distance_from_the_conduction_band_meV_per_GPa": {"HSE06": 99, "DD-r²SCAN": 98, "r²SCAN": 98}}], "agreement_of_the_methods": "Each of the defect's volumes and slopes has 3 methods. Of the 9 that aren't close to zero, they differ on the sign of 1 (the shift of (+1/0) from the valence band), and their range is a median 7% of the largest size. They differ on the order of the charges' volumes.", "series_in_HSE06": {"hydrostatic_pressure": {"volume_change_%": [-1.5, 0.0, 1.5], "pressure_GPa": [1.0, 0.0, -0.92], "band_gap_eV": [0.708, 0.608, 0.509], "charge_+1": {"change_in_formation_energy_meV": [26, 0, -25], "the_same_at_the_conduction_band_meV": [126, 0, -124], "mean_distance_from_Ti_to_its_4_nearest_As_Å": [2.473, 2.484, 2.495]}, "charge_0": {"change_in_formation_energy_meV": [31, 0, -29], "mean_distance_from_Ti_to_its_4_nearest_As_Å": [2.53, 2.543, 2.557]}, "(+1/0)_above_the_valence_band_eV": [0.204, 0.199, 0.195]}, "biaxial_strain_on_(0 0 1)": {"strain_%": [-2.0, -1.0, 0.0, 1.0, 2.0], "stress_GPa": [-2.12, -1.02, 0.0, 0.96, 1.85], "volume_change_per_unit_strain": 1.05, "band_gap_eV": [0.675, 0.645, 0.608, 0.566, 0.484], "rise_of_the_valence_top_beyond_its_mean_slope_meV": [7, 2, 0, 1, 41], "what_spin–orbit_coupling_would_add_to_that_rise_meV": [1, 0, 0, 0, -10], "charge_+1": {"change_in_formation_energy_meV": [133, 67, 0, -68, -100], "the_same_at_the_conduction_band_meV": [200, 104, 0, -110, -224], "mean_distance_from_Ti_to_its_4_nearest_As_Å": [2.468, 2.476, 2.484, 2.492, 2.5]}, "charge_0": {"change_in_formation_energy_meV": [103, 52, 0, -54, -107], "mean_distance_from_Ti_to_its_4_nearest_As_Å": [2.524, 2.534, 2.543, 2.553, 2.564]}, "(+1/0)_above_the_valence_band_eV": [0.169, 0.184, 0.199, 0.214, 0.192]}, "uniaxial_stress_along_[1 0 0]": {"strain_%": [-1.0, 0.0, 1.0], "stress_GPa": [-0.99, 0.0, 0.95], "volume_change_per_unit_strain": 0.52, "band_gap_eV": [0.587, 0.608, 0.552], "rise_of_the_valence_top_beyond_its_mean_slope_meV": [39, 0, 36], "what_spin–orbit_coupling_would_add_to_that_rise_meV": [-29, 0, -25], "charge_+1": {"change_in_formation_energy_meV": [70, 0, 1], "the_same_at_the_conduction_band_meV": [49, 0, -55], "mean_distance_from_Ti_to_its_4_nearest_As_Å": [2.48, 2.484, 2.488]}, "charge_0": {"change_in_formation_energy_meV": [25, 0, -27], "mean_distance_from_Ti_to_its_4_nearest_As_Å": [2.539, 2.543, 2.548]}, "(+1/0)_above_the_valence_band_eV": [0.154, 0.199, 0.171]}}, "run_times": ["HSE06 relaxation and search for lower states of the perfect supercell, in the DFT code (256 atoms): 104 s on one H200.", "HSE06 relaxation and search for lower states, in the DFT code, 2 runs (256 atoms): 107 to 163 s each on one H200.", "HSE06 relaxations and searches for lower states under strain of the perfect supercell, in the DFT code, 3 runs (256 atoms): 194 to 353 s each on one H200.", "HSE06 relaxations and searches for lower states under strain, in the DFT code, 2 runs (256 atoms): 899 to 1,159 s each on one H200.", "DD-r²SCAN relaxation and search for lower states of the perfect supercell, in the DFT code (256 atoms): 133 s on one H200.", "DD-r²SCAN relaxation and search for lower states, in the DFT code, 2 runs (256 atoms): 136 to 188 s each on one H200.", "r²SCAN relaxation and search for lower states of the perfect supercell, in the DFT code (256 atoms): 312 s on 32 vCPUs (AMD EPYC).", "r²SCAN relaxation and search for lower states, in the DFT code, 2 runs (256 atoms): 940 to 1,674 s each on 32 vCPUs (AMD EPYC, Intel Xeon)."]}